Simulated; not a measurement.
{"material": "Pnnm NiSb₂(110) on C2/m Y₂Si₂O₇(010)", "family": "metals on semiconductors and insulators", "design": {"substrate": "Y2Si2O7", "film": "NiSb2", "fit": 1}, "method": "One abrupt interface between two stoichiometric slabs in vacuum, at 0 K, with the film strained to the substrate. Indices are on the axes of each space group's standard setting. Each crystal was relaxed beforehand in r²SCAN+rVV10 in VASP. The learned potential PET-MAD ranked its faces and endings, and with D3 chose the arrangement, and but for magnetic metals and some other magnets set the film's thinning and inner displacements and each slab's far face, which DFT holds as they are. r²SCAN+rVV10 in our DFT code (PAW, 480 eV, dipole correction) relaxed up to 6 Å on each side of the interface, and the same atoms of each slab alone, for up to three pairs of endings. The values are those of the pair with the highest work of separation less the cost of its two cuts, which is the potential's less what the bare slabs gain in DFT. Band edges are those of the unstrained bulk crystals in HSE06, plus any spin–orbit shift from r²SCAN in VASP, lined up by the atoms' potentials in each slab's middle, and followed to the interface along any field there.", "check_against_measurements": {"summary": "The barriers were compared with published measurements on 249 pairs, whatever face was measured and with a pair's two barriers related by its measured gap, and were 0.45 eV off for electrons and 0.53 for holes (root mean square), with the largest misses on wide gaps. Their differences between two substrates under one metal beat predicting none, though for electrons only narrowly without the gaps of over 5 eV, but those between two metals on one substrate didn't: they were 0.44 eV off against 0.38, though 70% of those measured at 0.2 eV or more had the right sign. The works were compared with those of 62 pairs, mostly from liquid drops on ceramics or glass and then raised by 28% (the median by which the solid metals' calculated surface energies exceed their liquids' measured surface tensions), and were 0.76 J/m² too high on average, most of all on nitrides, SiC and diamond, and their differences were worse than predicting none (1.04 against 0.54 J/m²). The dipole is unchecked. Where two metals' barriers were calculated to differ by 0.65 eV or more, the measured difference was typically a third of that, so a ranking of metals is the calculation's, and may not hold in real contacts. The 25 electron barriers that were calculated at 0.6 eV or less, with 1.5 eV or more for holes, were 0.5 eV too low on average. About a fifth of the library was added after this comparison: most of its magnets, ordered alloys and semimetals, every crystal of over 24 atoms, and those with Pr, Nd or a noble gas. Eleven electron barriers with those metals, seven of them Cr's, were then 0.77 eV off, or 0.43 without Cr on BN, which was 2.2 eV too low. Three more were stopped unfinished.", "properties": {"electron barrier": {"bar": "missed, with an error in a change of substrate of 0.63 eV, against a bar of 0.40 and 1.31 for predicting no change", "least_change_taken_as_resolved": "0.65 eV"}, "hole barrier": {"bar": "missed, with an error in a change of substrate of 0.80 eV, against a bar of 0.40 and 1.71 for predicting no change", "least_change_taken_as_resolved": "0.8 eV"}}, "failed": {"a barrier's change between two metals on one substrate": "an error of 0.44 eV, against a bar of 0.40 and 0.38 for predicting no change", "work of separation": "an error in a change of 1.04 J/m², against a bar of 0.45 and 0.54 for predicting no change"}}, "known_limit": "Against measurements of liquid metals on crystals with a gap, this method's works of separation did worse than predicting no change. They are those of ideal, clean faces, and can be many times the measured ones, above all on diamond, SiC and nitrides.", "warnings": ["Nothing tests how far the two crystals would react in time, or whether this interface could be grown. Other faces, endings or oxygen contents can give very different values."], "substrate": {"formula": "Y2Si2O7", "space_group": "C2/m", "lattice_lengths_A": [6.876, 8.965, 4.718], "face": "(010)", "cells_in_the_ending": 1, "outer_planes_before_relaxing": "Y, O₂ at 0.4 Å, Si₂O₃ at 1.7 Å", "on_the_relaxed_bare_face": "each element's outermost atom lies at a depth of 0.0 Å for Y, 0.1 Å for O and 1.4 Å for Si", "hse06_gap_eV": 6.62, "r2scan_rvv10_gap_without_spin_orbit_coupling_eV": 5.37, "spin_orbit_coupling_included": true, "bare_ionisation_energy_eV": 6.27, "bare_electron_affinity_eV": -0.35}, "film": {"formula": "NiSb2", "space_group": "Pnnm", "lattice_lengths_A": [5.172, 6.294, 3.848], "face": "(110)", "cells_in_the_ending": 1, "outer_planes_before_relaxing": "Sb, Ni₂ at 0.6 Å, Sb at 1.1 Å, Sb at 2.2 Å", "on_the_relaxed_bare_face": "each element's outermost atom lies at a depth of 0.0 Å for Sb and 0.6 Å for Ni", "note": "The lattice lengths are the unstrained crystal's, and the bare levels the strained film's.", "bare_work_function_eV": 4.65}, "fit": "2 cells of NiSb₂(110) on 2 of Y₂Si₂O₇(010), with [001] along [101], in 63.5 Å² and 146 atoms; the film is strained by +4.8% and −3.3% in the plane and +0.3% along its normal", "values": {"electron_barrier_eV": 3.11, "hole_barrier_eV": 3.5, "work_of_separation_J_per_m2": 0.78, "shortest_distance_across_A": 2.14, "interface_dipole_eV": 1.88}, "standard_errors": {}, "definitions": {"electron_barrier_eV": "The substrate's conduction edge less the Fermi level.", "hole_barrier_eV": "The Fermi level less the substrate's valence edge.", "work_of_separation_J_per_m2": "The energy to part the interface into two relaxed slabs, with the film still strained.", "shortest_distance_across_A": "The shortest distance between an atom of the substrate and one of the film.", "interface_dipole_eV": "How far joining raises the film's levels against the substrate's, from where a common vacuum level puts them."}, "search": ["the learned potential PET-MAD, with D3's dispersion, relaxed 30 placings of 3 pairs of endings, and has a work of separation of 0.91 J/m² for this one", "Y₂Si₂O₇ ends, before relaxing and in one cell of its face, in Y, O₂ at 0.4 Å, Si₂O₃ at 1.7 Å", "NiSb₂ ends, before relaxing and in one cell of its face, in Sb, Ni₂ at 0.6 Å, Sb at 1.1 Å, Sb at 2.2 Å"], "other_endings": ["in the same DFT with NiSb₂ ending in Sb, Sb at 1.1 Å, Ni₂ at 1.7 Å, Sb at 2.2 Å, which ranks 0.07 J/m² behind: electron barrier 3.02 eV, hole barrier 3.60 eV, dipole +2.03 eV and work of separation 0.65 J/m², with a bare work function of 4.71 eV for NiSb₂ and Sb–O nearest across (its joined cell's furthest atom, of Sb, moved 0.86 Å)", "in the same DFT with NiSb₂ ending in Sb, Sb at 0.6 Å, Sb at 1.8 Å, Ni₂ at 2.3 Å, which ranks 0.21 J/m² behind: electron barrier 4.33 eV, hole barrier 2.28 eV, dipole +0.68 eV and work of separation 0.52 J/m², with a bare work function of 4.67 eV for NiSb₂ and Sb–O nearest across (its joined cell's furthest atom, of Sb, moved 0.52 Å)"], "bonding": "shortest distance across 2.14 Å (Sb–O, the film's atom first); contacts within 1.17 times their covalent radii and 0.7 Å of both atoms' shortest: Sb–O 3.1 per nm² at 2.14–2.15 Å, Ni–Y 3.1 per nm² at 2.82–2.90 Å, Sb–Y 1.6 per nm² at 3.35 Å", "structure": {"cell_A": [[3.319, 6.732, 0.0], [-6.116, 6.732, 0.0], [0.0, 0.0, 48.0]], "symbols": "Y O O Si Si O O O O O Y Y O O Si Si O O O O O Y Y O O Si Si O O O O O Y Y O O Si Si O O O O O Y Y O O Si Si O O O O O Y Y O O Si Si O O O O O Y Y O O Si Si O O O O O Y Y O O Si Si O O O O O Y Y O O Si Si O O O O O Y Y O O Si Si O O O O O Y Sb Sb Sb Ni Ni Sb Sb Sb Sb Ni Ni Sb Sb Sb Sb Ni Ni Sb Sb Sb Sb Ni Ni Sb Sb Sb Sb Ni Ni Sb Sb Sb Sb Ni Ni Sb", "substrate_atoms": 110, "positions_from_the_learned_potential_A": [[-0.7, 3.37, 7.14], [0.86, 1.82, 7.19], [-3.66, 11.65, 7.19], [1.68, 5.27, 8.56], [-4.48, 8.19, 8.56], [-3.76, 6.73, 8.56], [0.42, 4.23, 8.72], [-3.22, 9.24, 8.71], [-3.5, 11.9, 9.91], [0.71, 1.57, 9.91], [-0.7, 3.37, 10.44], [0.0, 0.0, 11.35], [0.02, 4.97, 11.8], [-2.82, 8.5, 11.8], [-3.74, 8.63, 13.13], [0.95, 4.84, 13.13], [1.66, 3.37, 13.13], [-4.94, 7.54, 13.13], [2.14, 5.93, 13.13], [-2.82, 8.51, 14.47], [0.02, 4.96, 14.47], [0.0, 0.0, 14.86], [-0.7, 3.37, 15.87], [0.72, 1.59, 16.27], [-3.52, 11.88, 16.27], [1.68, 5.26, 17.61], [-4.47, 8.2, 17.61], [-3.76, 6.73, 17.61], [0.48, 4.17, 17.61], [-3.27, 9.29, 17.61], [-3.52, 11.88, 18.95], [0.72, 1.59, 18.95], [-0.7, 3.37, 19.35], [0.0, 0.0, 20.35], [0.02, 4.96, 20.75], [-2.82, 8.51, 20.75], [-3.74, 8.63, 22.09], [0.95, 4.84, 22.09], [-4.46, 10.1, 22.09], [-4.94, 7.54, 22.09], [2.14, 5.93, 22.09], [-2.83, 8.49, 23.43], [0.03, 4.97, 23.43], [3.31, 6.73, 23.85], [-0.7, 3.39, 24.81], [0.68, 1.64, 25.26], [-3.49, 11.78, 25.24], [1.73, 5.25, 26.59], [-4.51, 8.19, 26.59], [-3.94, 6.68, 26.52], [0.44, 4.27, 26.62], [-3.22, 9.17, 26.55], [-3.46, 11.71, 27.92], [0.74, 1.77, 27.96], [-0.9, 3.55, 28.21], [-2.1, 10.1, 7.14], [-0.54, 8.56, 7.19], [-2.26, 4.91, 7.19], [-3.04, 5.27, 8.56], [0.24, 8.19, 8.56], [0.96, 6.73, 8.56], [-0.98, 10.96, 8.72], [-1.82, 2.5, 8.71], [-2.1, 5.16, 9.91], [-0.69, 8.3, 9.91], [-2.1, 10.1, 10.44], [-1.4, 6.73, 11.35], [-1.38, 11.7, 11.8], [-1.42, 1.76, 11.8], [0.98, 8.63, 13.13], [-3.77, 4.84, 13.13], [-3.06, 3.37, 13.13], [-0.22, 7.54, 13.13], [-2.57, 5.93, 13.13], [-1.42, 1.78, 14.47], [-1.38, 11.69, 14.47], [-1.4, 6.73, 14.86], [-2.1, 10.1, 15.87], [-0.68, 8.32, 16.27], [-2.12, 5.14, 16.27], [-3.04, 5.26, 17.61], [0.25, 8.2, 17.61], [0.96, 6.73, 17.61], [-0.92, 10.91, 17.61], [-1.87, 2.56, 17.61], [-2.12, 5.14, 18.95], [-0.68, 8.32, 18.95], [-2.1, 10.1, 19.35], [-1.4, 6.73, 20.35], [-1.38, 11.69, 20.75], [-1.42, 1.78, 20.75], [0.98, 8.63, 22.09], [-3.77, 4.84, 22.09], [-3.06, 3.37, 22.09], [-0.22, 7.54, 22.09], [-2.57, 5.93, 22.09], [-1.41, 1.79, 23.43], [-1.38, 11.69, 23.42], [-1.4, 6.73, 23.84], [-2.07, 10.07, 24.78], [-0.63, 8.27, 25.25], [-2.13, 5.18, 25.27], [-3.11, 5.28, 26.58], [0.33, 8.16, 26.57], [1.17, 6.76, 26.49], [-0.95, 10.87, 26.5], [-1.83, 2.58, 26.52], [-2.32, 5.1, 27.97], [-0.47, 8.32, 27.94], [-1.93, 9.84, 28.15], [2.46, 7.02, 40.86], [-0.2, 8.21, 40.32], [-3.62, 7.59, 39.36], [-5.94, 6.6, 38.61], [-1.23, 6.63, 38.59], [1.12, 5.64, 38.22], [-0.69, 8.47, 36.96], [-4.95, 6.21, 36.38], [1.04, 5.64, 35.23], [0.31, 8.03, 34.66], [-2.7, 11.39, 34.69], [-2.05, 7.05, 33.93], [-5.47, 6.46, 33.01], [1.35, 7.58, 32.42], [-2.1, 7.04, 30.99], [-2.86, 9.51, 30.76], [0.29, 6.05, 30.81], [2.52, 5.16, 30.05], [0.8, 3.65, 40.86], [-1.86, 4.85, 40.32], [-1.96, 10.96, 39.36], [-4.28, 9.97, 38.61], [-2.89, 3.27, 38.59], [-0.54, 2.27, 38.22], [-2.35, 5.1, 36.96], [-3.29, 9.57, 36.38], [-0.62, 2.28, 35.23], [-1.35, 4.68, 34.65], [-4.38, 8.02, 34.67], [-0.37, 10.4, 33.98], [-3.81, 9.86, 33.03], [-0.28, 4.27, 32.4], [-0.31, 10.39, 31.06], [-4.54, 6.02, 30.73], [-1.25, 2.63, 30.9], [-5.12, 8.38, 30.08]], "relaxed_positions_A": [[-0.7, 3.37, 7.14], [0.86, 1.82, 7.19], [-3.66, 11.65, 7.19], [1.68, 5.27, 8.56], [-4.48, 8.19, 8.56], [-3.76, 6.73, 8.56], [0.42, 4.23, 8.72], [-3.22, 9.24, 8.71], [-3.5, 11.9, 9.91], [0.71, 1.57, 9.91], [-0.7, 3.37, 10.44], [0.0, 0.0, 11.35], [0.02, 4.97, 11.8], [-2.82, 8.5, 11.8], [-3.74, 8.63, 13.13], [0.95, 4.84, 13.13], [1.66, 3.37, 13.13], [-4.94, 7.54, 13.13], [2.14, 5.93, 13.13], [-2.82, 8.51, 14.47], [0.02, 4.96, 14.47], [0.0, 0.0, 14.86], [-0.7, 3.37, 15.87], [0.72, 1.59, 16.27], [-3.52, 11.88, 16.27], [1.68, 5.26, 17.61], [-4.47, 8.2, 17.61], [-3.76, 6.73, 17.61], [0.48, 4.17, 17.61], [-3.27, 9.29, 17.61], [-3.52, 11.88, 18.95], [0.72, 1.59, 18.95], [-0.7, 3.37, 19.35], [0.0, 0.0, 20.35], [0.02, 4.96, 20.75], [-2.82, 8.51, 20.75], [-3.74, 8.63, 22.09], [0.95, 4.84, 22.09], [-4.46, 10.1, 22.09], [-4.94, 7.54, 22.09], [2.14, 5.93, 22.09], [-2.82, 8.48, 23.42], [0.03, 4.98, 23.43], [3.31, 6.73, 23.86], [-0.69, 3.4, 24.81], [0.69, 1.66, 25.26], [-3.48, 11.77, 25.22], [1.75, 5.26, 26.57], [-4.51, 8.2, 26.58], [-3.95, 6.68, 26.5], [0.45, 4.29, 26.61], [-3.21, 9.18, 26.55], [-3.44, 11.72, 27.91], [0.74, 1.77, 27.95], [-0.87, 3.6, 28.22], [-2.1, 10.1, 7.14], [-0.54, 8.56, 7.19], [-2.26, 4.91, 7.19], [-3.04, 5.27, 8.56], [0.24, 8.19, 8.56], [0.96, 6.73, 8.56], [-0.98, 10.96, 8.72], [-1.82, 2.5, 8.71], [-2.1, 5.16, 9.91], [-0.69, 8.3, 9.91], [-2.1, 10.1, 10.44], [-1.4, 6.73, 11.35], [-1.38, 11.7, 11.8], [-1.42, 1.76, 11.8], [0.98, 8.63, 13.13], [-3.77, 4.84, 13.13], [-3.06, 3.37, 13.13], [-0.22, 7.54, 13.13], [-2.57, 5.93, 13.13], [-1.42, 1.78, 14.47], [-1.38, 11.69, 14.47], [-1.4, 6.73, 14.86], [-2.1, 10.1, 15.87], [-0.68, 8.32, 16.27], [-2.12, 5.14, 16.27], [-3.04, 5.26, 17.61], [0.25, 8.2, 17.61], [0.96, 6.73, 17.61], [-0.92, 10.91, 17.61], [-1.87, 2.56, 17.61], [-2.12, 5.14, 18.95], [-0.68, 8.32, 18.95], [-2.1, 10.1, 19.35], [-1.4, 6.73, 20.35], [-1.38, 11.69, 20.75], [-1.42, 1.78, 20.75], [0.98, 8.63, 22.09], [-3.77, 4.84, 22.09], [-3.06, 3.37, 22.09], [-0.22, 7.54, 22.09], [-2.57, 5.93, 22.09], [-1.41, 1.79, 23.42], [-1.38, 11.7, 23.42], [-1.39, 6.73, 23.84], [-2.06, 10.07, 24.77], [-0.61, 8.29, 25.23], [-2.13, 5.19, 25.26], [-3.11, 5.29, 26.57], [0.36, 8.17, 26.56], [1.21, 6.78, 26.45], [-0.94, 10.87, 26.48], [-1.81, 2.6, 26.54], [-2.32, 5.11, 27.96], [-0.47, 8.31, 27.93], [-1.9, 9.86, 28.14], [2.41, 7.01, 40.84], [-0.26, 8.21, 40.3], [-3.67, 7.58, 39.33], [-6.0, 6.59, 38.59], [-1.28, 6.63, 38.56], [1.07, 5.63, 38.2], [-0.75, 8.46, 36.94], [-5.0, 6.2, 36.36], [0.99, 5.64, 35.21], [0.28, 8.02, 34.66], [-2.78, 11.4, 34.68], [-2.08, 7.04, 33.93], [-5.53, 6.45, 32.99], [1.25, 7.51, 32.39], [-2.17, 7.0, 30.97], [-2.89, 9.46, 30.76], [0.19, 5.97, 30.79], [2.44, 5.11, 30.04], [0.75, 3.64, 40.84], [-1.92, 4.84, 40.3], [-2.01, 10.95, 39.33], [-4.34, 9.96, 38.59], [-2.94, 3.26, 38.56], [-0.59, 2.26, 38.2], [-2.41, 5.09, 36.94], [-3.35, 9.56, 36.36], [-0.67, 2.27, 35.21], [-1.38, 4.67, 34.66], [-4.46, 8.03, 34.66], [-0.4, 10.4, 33.99], [-3.86, 9.85, 33.0], [-0.36, 4.23, 32.4], [-0.37, 10.34, 31.08], [-4.59, 5.98, 30.74], [-1.31, 2.59, 30.9], [-5.15, 8.34, 30.08]], "largest_force_eV_per_A": 0.027}, "run_times": ["structure search with the learned potential PET-MAD and D3 (146 atoms): 326 s on 16 vCPUs (Intel Xeon).", "r²SCAN+rVV10 potentials and edges of a bulk crystal in our DFT code (11 atoms): 6 s on 16 vCPUs (AMD EPYC).", "HSE06 band edges of a bulk crystal in our DFT code (11 atoms): 8 s on 16 vCPUs (AMD EPYC).", "r²SCAN+rVV10 relaxation of a slab in our DFT code, 7 runs (36 to 146 atoms): 31 to 250 s each on 16 vCPUs (Intel Xeon).", "r²SCAN+rVV10 single point of a slab in our DFT code, 7 runs (36 to 146 atoms): 60 to 439 s each on 16 vCPUs (Intel Xeon)."]}